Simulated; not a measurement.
{"series": "The Σ9 (111)/(-1-15)[1-10] asymmetric tilt boundary in fluorite crystals", "what_changes": "the crystal", "about": "These values are gathered from the members' own records, and the series may have further members that aren't given here. A pair of members is compared in the methods that have both. The methods disagree on it if two put it in opposite orders, each by more than any stated margin, and it's otherwise too close to tell if one is within that margin. Signs are counted likewise. A percentage is null where the mean size is within the margin. Agreement between methods doesn't show that they're right.", "quantities": [{"quantity": "the boundary's energy, in J/m²"}, {"quantity": "the work of separation, in J/m²"}, {"quantity": "the excess volume, in Å³/Å²", "methods_and_checks": ["DFT at 0 K in the DFT code, on the lowest form that a search with potentials found, but for any that was set aside. r²SCAN relaxed it, and PBEsol and RPBE are single points, scaled to their own bulk volumes. The boundary has the crystal's own composition. The parted faces keep the boundary's repeat, with no larger reconstruction, and may keep part of the boundary. A larger repeat or a further search may find a weaker cut. Our energies of conducting compounds' boundaries have no lab check, as we found no usable measurement."], "members": [{"member": "CoSi2", "note": "So one of another composition may be lower.", "r²SCAN": 0.25}, {"member": "NiSi2", "note": "Few or none of the search's random starts led straight to this form, so a lower one may well exist. ", "r²SCAN": 0.54}]}]}